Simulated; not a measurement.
{"material": "Cmcm YGe(010) on Cmcm CaSO₄(100)", "family": "metals on semiconductors and insulators", "design": {"substrate": "CaSO4", "film": "YGe", "fit": 1}, "method": "One abrupt interface between two stoichiometric slabs in vacuum, at 0 K, with the film strained to the substrate. Indices are on the axes of each space group's standard setting. Each crystal was relaxed beforehand in r²SCAN+rVV10 in VASP. The learned potential PET-MAD ranked its faces and endings, and with D3 chose the arrangement, and but for magnetic metals and some other magnets set the film's thinning and inner displacements and each slab's far face, which DFT holds as they are. r²SCAN+rVV10 in our DFT code (PAW, 480 eV, dipole correction) relaxed up to 6 Å on each side of the interface, and the same atoms of each slab alone, for up to three pairs of endings. The values are those of the pair with the highest work of separation less the cost of its two cuts, which is the potential's less what the bare slabs gain in DFT. Band edges are those of the unstrained bulk crystals in HSE06, plus any spin–orbit shift from r²SCAN in VASP, lined up by the atoms' potentials in each slab's middle, and followed to the interface along any field there.", "check_against_measurements": {"summary": "The barriers were compared with published measurements on 249 pairs, whatever face was measured and with a pair's two barriers related by its measured gap, and were 0.45 eV off for electrons and 0.53 for holes (root mean square), with the largest misses on wide gaps. Their differences between two substrates under one metal beat predicting none, though for electrons only narrowly without the gaps of over 5 eV, but those between two metals on one substrate didn't: they were 0.44 eV off against 0.38, though 70% of those measured at 0.2 eV or more had the right sign. The works were compared with those of 62 pairs, mostly from liquid drops on ceramics or glass and then raised by 28% (the median by which the solid metals' calculated surface energies exceed their liquids' measured surface tensions), and were 0.76 J/m² too high on average, most of all on nitrides, SiC and diamond, and their differences were worse than predicting none (1.04 against 0.54 J/m²). The dipole is unchecked. Where two metals' barriers were calculated to differ by 0.65 eV or more, the measured difference was typically a third of that, so a ranking of metals is the calculation's, and may not hold in real contacts. The 25 electron barriers that were calculated at 0.6 eV or less, with 1.5 eV or more for holes, were 0.5 eV too low on average. About a fifth of the library was added after this comparison: most of its magnets, ordered alloys and semimetals, every crystal of over 24 atoms, and those with Pr, Nd or a noble gas. Eleven electron barriers with those metals, seven of them Cr's, were then 0.77 eV off, or 0.43 without Cr on BN, which was 2.2 eV too low. Three more were stopped unfinished.", "properties": {"electron barrier": {"bar": "missed, with an error in a change of substrate of 0.63 eV, against a bar of 0.40 and 1.31 for predicting no change", "least_change_taken_as_resolved": "0.65 eV"}, "hole barrier": {"bar": "missed, with an error in a change of substrate of 0.80 eV, against a bar of 0.40 and 1.71 for predicting no change", "least_change_taken_as_resolved": "0.8 eV"}}, "failed": {"a barrier's change between two metals on one substrate": "an error of 0.44 eV, against a bar of 0.40 and 0.38 for predicting no change", "work of separation": "an error in a change of 1.04 J/m², against a bar of 0.45 and 0.54 for predicting no change"}}, "known_limit": "Against measurements of liquid metals on crystals with a gap, this method's works of separation did worse than predicting no change. They are those of ideal, clean faces, and can be many times the measured ones, above all on diamond, SiC and nitrides.", "warnings": ["Nothing tests how far the two crystals would react in time, or whether this interface could be grown. Other faces, endings or oxygen contents can give very different values."], "substrate": {"formula": "CaSO4", "space_group": "Cmcm", "lattice_lengths_A": [6.945, 6.18, 6.971], "face": "(100)", "cells_in_the_ending": 1, "outer_planes_before_relaxing": "O₂, Ca₂S₂O₄ at 1.2 Å, O₂ at 2.4 Å", "on_the_relaxed_bare_face": "each element's outermost atom lies at a depth of 0.0 Å for O, 1.1 Å for S and 1.2 Å for Ca", "hse06_gap_eV": 8.22, "r2scan_rvv10_gap_without_spin_orbit_coupling_eV": 6.95, "spin_orbit_coupling_included": false, "bare_ionisation_energy_eV": 8.87, "bare_electron_affinity_eV": 0.65}, "film": {"formula": "YGe", "space_group": "Cmcm", "lattice_lengths_A": [4.276, 10.685, 3.942], "face": "(010)", "cells_in_the_ending": 1, "outer_planes_before_relaxing": "Y, Ge at 0.6 Å, Ge at 2.4 Å, Y at 3.0 Å", "on_the_relaxed_bare_face": "each element's outermost atom lies at a depth of 0.0 Å for Y and 0.4 Å for Ge", "note": "The lattice lengths are the unstrained crystal's, and the bare levels the strained film's.", "bare_work_function_eV": 2.63}, "fit": "5 cells of YGe(010) on 2 of CaSO₄(100), with [201] along [011], in 86.2 Å² and 204 atoms; the film is strained by +4.9% and −2.6% in the plane and −0.1% along its normal", "values": {"electron_barrier_eV": 1.94, "hole_barrier_eV": 6.28, "work_of_separation_J_per_m2": 0.54, "shortest_distance_across_A": 2.38, "interface_dipole_eV": 0.05}, "standard_errors": {"work_of_separation_J_per_m2": 0.01, "electron_barrier_eV": 0.41, "hole_barrier_eV": 0.41, "interface_dipole_eV": 0.48, "shortest_distance_across_A": 0.02}, "definitions": {"electron_barrier_eV": "The substrate's conduction edge less the Fermi level.", "hole_barrier_eV": "The Fermi level less the substrate's valence edge.", "work_of_separation_J_per_m2": "The energy to part the interface into two relaxed slabs, with the film still strained.", "shortest_distance_across_A": "The shortest distance between an atom of the substrate and one of the film.", "interface_dipole_eV": "How far joining raises the film's levels against the substrate's, from where a common vacuum level puts them.", "standard_errors": "Rough allowances for tied endings, a field in a slab, charge in r²SCAN's bands or a semimetal's gap on the k-mesh. They aren't statistical, and leave out the method's own error."}, "search": ["the learned potential PET-MAD, with D3's dispersion, relaxed 32 placings of 2 pairs of endings, and has a work of separation of 1.00 J/m² for this one", "CaSO₄ ends, before relaxing and in one cell of its face, in O₂, Ca₂S₂O₄ at 1.2 Å, O₂ at 2.4 Å", "YGe ends, before relaxing and in one cell of its face, in Y, Ge at 0.6 Å, Ge at 2.4 Å, Y at 3.0 Å"], "other_endings": ["in the same DFT with YGe ending in Ge, Y at 0.6 Å, Y at 3.0 Å, which ranks 0.01 J/m² behind: electron barrier 2.75 eV, hole barrier 5.46 eV, dipole +1.01 eV and work of separation 0.52 J/m², with a bare work function of 4.41 eV for YGe and Y–O nearest across (its joined cell's furthest atom, of Ge, moved 1.99 Å; less sure, for a rearranged joined cell)", "another pair of endings ties with the first, in this ranking or in the potential's alone, so its values could have come first"], "bonding": "shortest distance across 2.38 Å (Y–O, the film's atom first); contacts within 1.17 times their covalent radii and 0.7 Å of both atoms' shortest: Y–O 5.8 per nm² at 2.38–2.68 Å, Ge–Ca 1.2 per nm² at 3.28 Å", "structure": {"cell_A": [[6.18, 6.971, 0.0], [-6.18, 6.971, 0.0], [0.0, 0.0, 50.4]], "symbols": "O O Ca Ca S S O O O O O O O O Ca Ca S S O O O O O O O O Ca Ca S S O O O O O O O O Ca Ca S S O O O O O O O O Ca Ca S S O O O O O O O O Ca Ca S S O O O O O O O O Ca Ca S S O O O O O O O O Ca Ca S S O O O O O O O O Ca Ca S S O O O O O O O O Ca Ca S S O O O O O O O O Ca Ca S S O O O O O O O O Ca Ca S S O O O O O O Y Ge Ge Y Y Ge Ge Y Y Ge Ge Y Y Ge Ge Y Y Ge Ge Y Y Ge Ge Y Y Ge Ge Y Y Ge Ge Y Y Ge Ge Y Y Ge Ge Y Y Ge Ge Y Y Ge Ge Y Y Ge Ge Y Y Ge Ge Y Y Ge Ge Y", "substrate_atoms": 144, "positions_from_the_learned_potential_A": [[0.05, 12.2, 7.53], [-0.05, 1.75, 7.52], [-2.11, 8.72, 8.77], [2.11, 5.23, 8.77], [0.93, 1.75, 8.59], [-0.93, 12.2, 8.6], [-1.85, 11.03, 8.53], [1.85, 2.92, 8.54], [-4.33, 7.55, 8.53], [4.33, 6.4, 8.54], [0.19, 1.74, 9.89], [-0.18, 12.2, 9.89], [3.03, 5.23, 10.98], [-3.03, 8.71, 10.98], [0.92, 1.74, 12.15], [-0.92, 12.2, 12.15], [-2.15, 8.71, 12.17], [2.15, 5.23, 12.17], [1.27, 4.05, 12.16], [-1.27, 9.9, 12.16], [-1.27, 7.53, 12.16], [1.27, 6.41, 12.16], [-3.02, 8.71, 13.36], [3.02, 5.23, 13.36], [-0.07, 12.2, 14.46], [0.07, 1.74, 14.46], [-2.17, 8.71, 15.64], [2.17, 5.23, 15.64], [0.94, 1.74, 15.64], [-0.94, 12.2, 15.64], [-1.82, 11.02, 15.64], [1.82, 2.92, 15.64], [-4.36, 7.53, 15.64], [4.36, 6.41, 15.64], [0.07, 1.74, 16.83], [-0.07, 12.2, 16.83], [3.02, 5.23, 17.93], [-3.02, 8.71, 17.93], [0.92, 1.74, 19.12], [-0.92, 12.2, 19.12], [-2.15, 8.71, 19.12], [2.15, 5.23, 19.12], [1.27, 4.05, 19.12], [-1.27, 9.89, 19.12], [-1.27, 7.53, 19.12], [1.27, 6.41, 19.12], [-3.02, 8.71, 20.31], [3.02, 5.23, 20.31], [-0.07, 12.2, 21.4], [0.07, 1.74, 21.4], [-2.21, 8.7, 22.47], [2.17, 5.18, 22.46], [0.9, 1.72, 22.61], [-0.89, 12.19, 22.63], [-1.75, 10.99, 22.7], [1.79, 2.91, 22.7], [-4.39, 7.52, 22.65], [4.37, 6.38, 22.72], [0.01, 1.73, 23.81], [0.05, 12.25, 23.78], [2.27, 4.7, 24.95], [-2.73, 8.96, 24.9], [1.22, 2.56, 25.7], [-0.69, 12.81, 25.98], [-1.85, 9.34, 26.02], [2.06, 5.61, 26.1], [1.09, 4.87, 27.02], [-0.97, 10.49, 25.7], [-0.95, 8.23, 26.39], [1.37, 6.85, 25.71], [-2.75, 9.72, 27.15], [3.33, 5.88, 26.76], [0.05, 5.23, 7.53], [-0.05, 8.72, 7.52], [4.07, 8.72, 8.77], [-4.07, 5.23, 8.77], [0.93, 8.72, 8.59], [-0.93, 5.23, 8.6], [-1.85, 4.06, 8.53], [1.85, 9.89, 8.54], [1.85, 7.55, 8.53], [-1.85, 6.4, 8.54], [0.19, 8.72, 9.89], [-0.18, 5.23, 9.89], [-3.15, 5.23, 10.98], [3.15, 8.71, 10.98], [0.92, 8.71, 12.15], [-0.92, 5.23, 12.15], [4.03, 8.71, 12.17], [-4.03, 5.23, 12.17], [1.27, 11.02, 12.16], [-1.27, 2.93, 12.16], [4.91, 7.53, 12.16], [-4.91, 6.41, 12.16], [3.16, 8.71, 13.36], [-3.16, 5.23, 13.36], [-0.07, 5.23, 14.46], [0.07, 8.71, 14.46], [4.01, 8.71, 15.64], [-4.01, 5.23, 15.64], [0.94, 8.71, 15.64], [-0.94, 5.23, 15.64], [-1.82, 4.05, 15.64], [1.82, 9.89, 15.64], [1.82, 7.53, 15.64], [-1.82, 6.41, 15.64], [0.07, 8.71, 16.83], [-0.07, 5.23, 16.83], [-3.16, 5.23, 17.93], [3.16, 8.71, 17.93], [0.92, 8.71, 19.12], [-0.92, 5.23, 19.12], [4.03, 8.71, 19.12], [-4.03, 5.23, 19.12], [1.27, 11.02, 19.12], [-1.27, 2.92, 19.12], [4.91, 7.53, 19.12], [-4.91, 6.41, 19.12], [3.16, 8.71, 20.31], [-3.16, 5.23, 20.31], [-0.07, 5.23, 21.4], [0.07, 8.71, 21.4], [4.01, 8.69, 22.48], [-4.01, 5.22, 22.45], [0.86, 8.59, 22.63], [-0.97, 5.21, 22.56], [-1.87, 4.02, 22.57], [1.68, 9.81, 22.95], [1.83, 7.48, 22.58], [-1.84, 6.4, 22.56], [-0.09, 8.41, 23.76], [-0.12, 5.18, 23.78], [-3.12, 5.74, 24.79], [3.6, 8.77, 25.02], [1.18, 9.33, 25.48], [-0.92, 5.97, 25.77], [4.15, 9.19, 26.32], [-3.91, 5.88, 26.02], [1.42, 11.65, 26.22], [-1.26, 3.47, 26.2], [5.09, 8.17, 26.88], [-4.81, 7.06, 25.99], [2.94, 9.33, 27.21], [-2.92, 6.04, 27.13], [3.82, 8.41, 42.88], [1.35, 7.02, 42.45], [3.2, 6.32, 40.61], [1.97, 9.1, 40.02], [3.21, 6.31, 37.65], [0.74, 4.92, 37.07], [3.82, 8.4, 35.27], [1.35, 7.01, 34.69], [2.6, 4.22, 32.31], [1.31, 7.04, 31.72], [3.14, 6.37, 29.99], [1.98, 9.24, 29.4], [2.58, 4.23, 42.88], [0.11, 2.83, 42.45], [-4.21, 9.1, 40.61], [0.73, 4.92, 40.02], [-4.21, 9.1, 37.65], [-0.5, 0.74, 37.07], [2.59, 4.22, 35.27], [0.12, 2.83, 34.69], [-4.86, 6.98, 32.3], [0.13, 2.81, 31.75], [1.84, 2.15, 29.94], [0.73, 4.93, 29.39], [-4.83, 7.02, 42.88], [-1.12, 12.59, 42.45], [0.73, 11.89, 40.61], [-0.5, 0.74, 40.02], [0.73, 11.89, 37.65], [-1.74, 10.5, 37.07], [-4.83, 7.01, 35.27], [-1.12, 12.59, 34.69], [0.09, 9.84, 32.28], [-1.12, 12.58, 31.61], [0.49, 12.02, 29.5], [-0.6, 0.81, 29.32], [0.11, 9.81, 42.88], [-2.36, 8.41, 42.45], [-0.51, 7.71, 40.61], [-1.74, 10.5, 40.02], [-0.5, 7.71, 37.65], [-2.97, 6.32, 37.07], [0.12, 9.8, 35.27], [-2.36, 8.4, 34.69], [-1.14, 5.63, 32.35], [-2.37, 8.39, 31.73], [-0.49, 7.7, 29.84], [-1.86, 10.42, 29.3], [-1.12, 5.62, 42.88], [-3.6, 4.23, 42.45], [-1.74, 3.53, 40.61], [-2.98, 6.31, 40.02], [-1.74, 3.53, 37.65], [1.97, 9.1, 37.07], [-1.12, 5.62, 35.27], [-3.59, 4.22, 34.69], [3.8, 8.42, 32.33], [-3.58, 4.2, 31.8], [-1.73, 3.59, 30.04], [-3.04, 6.27, 29.44]], "relaxed_positions_A": [[0.05, 12.2, 7.53], [-0.05, 1.75, 7.52], [-2.11, 8.72, 8.77], [2.11, 5.23, 8.77], [0.93, 1.75, 8.59], [-0.93, 12.2, 8.6], [-1.85, 11.03, 8.53], [1.85, 2.92, 8.54], [-4.33, 7.55, 8.53], [4.33, 6.4, 8.54], [0.19, 1.74, 9.89], [-0.18, 12.2, 9.89], [3.03, 5.23, 10.98], [-3.03, 8.71, 10.98], [0.92, 1.74, 12.15], [-0.92, 12.2, 12.15], [-2.15, 8.71, 12.17], [2.15, 5.23, 12.17], [1.27, 4.05, 12.16], [-1.27, 9.9, 12.16], [-1.27, 7.53, 12.16], [1.27, 6.41, 12.16], [-3.02, 8.71, 13.36], [3.02, 5.23, 13.36], [-0.07, 12.2, 14.46], [0.07, 1.74, 14.46], [-2.17, 8.71, 15.64], [2.17, 5.23, 15.64], [0.94, 1.74, 15.64], [-0.94, 12.2, 15.64], [-1.82, 11.02, 15.64], [1.82, 2.92, 15.64], [-4.36, 7.53, 15.64], [4.36, 6.41, 15.64], [0.07, 1.74, 16.83], [-0.07, 12.2, 16.83], [3.02, 5.23, 17.93], [-3.02, 8.71, 17.93], [0.92, 1.74, 19.12], [-0.92, 12.2, 19.12], [-2.15, 8.71, 19.12], [2.15, 5.23, 19.12], [1.27, 4.05, 19.12], [-1.27, 9.89, 19.12], [-1.27, 7.53, 19.12], [1.27, 6.41, 19.12], [-3.02, 8.71, 20.31], [3.02, 5.23, 20.31], [-0.07, 12.2, 21.4], [0.07, 1.74, 21.4], [-2.17, 8.75, 22.56], [2.14, 5.23, 22.59], [0.95, 1.79, 22.59], [-0.92, 12.23, 22.62], [-1.79, 11.04, 22.67], [1.85, 2.95, 22.5], [-4.36, 7.57, 22.63], [4.35, 6.42, 22.63], [0.11, 1.87, 23.81], [-0.01, 12.29, 23.79], [2.24, 4.62, 24.88], [-2.92, 8.9, 24.83], [1.12, 2.23, 26.16], [-0.64, 12.47, 26.3], [-1.99, 9.16, 25.94], [2.05, 5.43, 26.09], [1.14, 4.61, 27.0], [-1.07, 10.28, 25.65], [-1.14, 7.98, 26.19], [1.29, 6.67, 25.8], [-2.82, 9.5, 27.12], [3.32, 5.73, 26.72], [0.05, 5.23, 7.53], [-0.05, 8.72, 7.52], [4.07, 8.72, 8.77], [-4.07, 5.23, 8.77], [0.93, 8.72, 8.59], [-0.93, 5.23, 8.6], [-1.85, 4.06, 8.53], [1.85, 9.89, 8.54], [1.85, 7.55, 8.53], [-1.85, 6.4, 8.54], [0.19, 8.72, 9.89], [-0.18, 5.23, 9.89], [-3.15, 5.23, 10.98], [3.15, 8.71, 10.98], [0.92, 8.71, 12.15], [-0.92, 5.23, 12.15], [4.03, 8.71, 12.17], [-4.03, 5.23, 12.17], [1.27, 11.02, 12.16], [-1.27, 2.93, 12.16], [4.91, 7.53, 12.16], [-4.91, 6.41, 12.16], [3.16, 8.71, 13.36], [-3.16, 5.23, 13.36], [-0.07, 5.23, 14.46], [0.07, 8.71, 14.46], [4.01, 8.71, 15.64], [-4.01, 5.23, 15.64], [0.94, 8.71, 15.64], [-0.94, 5.23, 15.64], [-1.82, 4.05, 15.64], [1.82, 9.89, 15.64], [1.82, 7.53, 15.64], [-1.82, 6.41, 15.64], [0.07, 8.71, 16.83], [-0.07, 5.23, 16.83], [-3.16, 5.23, 17.93], [3.16, 8.71, 17.93], [0.92, 8.71, 19.12], [-0.92, 5.23, 19.12], [4.03, 8.71, 19.12], [-4.03, 5.23, 19.12], [1.27, 11.02, 19.12], [-1.27, 2.92, 19.12], [4.91, 7.53, 19.12], [-4.91, 6.41, 19.12], [3.16, 8.71, 20.31], [-3.16, 5.23, 20.31], [-0.07, 5.23, 21.4], [0.07, 8.71, 21.4], [4.05, 8.74, 22.62], [-4.03, 5.27, 22.56], [0.94, 8.69, 22.59], [-0.98, 5.27, 22.56], [-1.87, 4.09, 22.58], [1.8, 9.89, 22.69], [1.87, 7.54, 22.57], [-1.86, 6.46, 22.45], [0.04, 8.61, 23.76], [-0.15, 5.33, 23.77], [-3.03, 5.69, 24.77], [3.56, 8.59, 24.98], [1.03, 9.04, 25.9], [-0.91, 5.66, 26.01], [4.14, 8.97, 26.28], [-3.88, 5.65, 25.97], [1.5, 11.39, 25.97], [-1.27, 3.26, 26.15], [5.13, 7.95, 26.78], [-4.82, 6.8, 26.01], [3.0, 9.07, 27.22], [-2.96, 5.72, 27.13], [3.77, 8.16, 42.88], [1.3, 6.77, 42.46], [3.15, 6.07, 40.62], [1.92, 8.86, 40.02], [3.16, 6.07, 37.65], [0.69, 4.67, 37.07], [3.78, 8.16, 35.28], [1.3, 6.76, 34.7], [2.56, 3.97, 32.31], [1.28, 6.76, 31.72], [3.1, 6.1, 30.02], [1.95, 8.97, 29.45], [2.53, 3.98, 42.88], [0.06, 2.59, 42.46], [-4.26, 8.86, 40.62], [0.68, 4.67, 40.02], [-4.26, 8.86, 37.65], [-0.55, 0.49, 37.07], [2.54, 3.97, 35.28], [0.07, 2.58, 34.7], [-4.9, 6.75, 32.31], [0.07, 2.57, 31.75], [1.82, 1.84, 29.87], [0.7, 4.66, 29.43], [-4.88, 6.77, 42.88], [-1.17, 12.35, 42.46], [0.68, 11.65, 40.62], [-0.55, 0.49, 40.02], [0.68, 11.64, 37.65], [-1.79, 10.25, 37.07], [-4.88, 6.76, 35.28], [-1.17, 12.34, 34.7], [0.03, 9.59, 32.27], [-1.19, 12.37, 31.67], [0.5, 11.68, 29.27], [-0.67, 0.55, 29.4], [0.06, 9.56, 42.88], [-2.41, 8.16, 42.46], [-0.56, 7.46, 40.62], [-1.79, 10.25, 40.02], [-0.55, 7.46, 37.65], [-3.02, 6.07, 37.07], [0.07, 9.55, 35.28], [-2.41, 8.16, 34.7], [-1.18, 5.37, 32.36], [-2.41, 8.14, 31.77], [-0.53, 7.45, 29.8], [-1.87, 10.14, 29.36], [-1.17, 5.38, 42.88], [-3.65, 3.98, 42.46], [-1.79, 3.28, 40.62], [-3.03, 6.07, 40.02], [-1.79, 3.28, 37.65], [1.92, 8.86, 37.07], [-1.17, 5.37, 35.28], [-3.64, 3.97, 34.7], [3.75, 8.17, 32.35], [-3.63, 3.96, 31.8], [-1.76, 3.33, 30.04], [-3.09, 6.02, 29.48]], "largest_force_eV_per_A": 0.071}, "run_times": ["structure search with the learned potential PET-MAD and D3 (204 atoms): 769 s on 16 vCPUs (AMD EPYC).", "r²SCAN+rVV10 potentials and edges of a bulk crystal in our DFT code (12 atoms): 5 s on 16 vCPUs (AMD EPYC).", "HSE06 band edges of a bulk crystal in our DFT code (12 atoms): 8 s on 16 vCPUs (AMD EPYC).", "r²SCAN+rVV10 relaxation of a slab in our DFT code, 5 runs (60 to 204 atoms): 66 to 2,052 s each on 16 vCPUs (AMD EPYC, Intel Xeon).", "r²SCAN+rVV10 single point of a slab in our DFT code, 2 runs (204 atoms): 241 to 348 s each on 60 vCPUs (AMD EPYC, Intel Xeon).", "r²SCAN+rVV10 single point of a slab in our DFT code, 2 runs (60 to 144 atoms): 101 to 260 s each on 16 vCPUs (Intel Xeon).", "r²SCAN+rVV10 relaxation of a slab in our DFT code (60 atoms): 166 s on 16 vCPUs (Intel Xeon).", "r²SCAN+rVV10 single point of a slab in our DFT code (60 atoms): 185 s on 16 vCPUs (Intel Xeon)."]}